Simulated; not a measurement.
{"title": "Si (adatom) + Ga (top layer) → Si (top layer) + Ga (adatom), on GaAs(110)", "sort": "incorporation of an adatom", "process": "epitaxy on GaAs from the vapour, or its doping, pretreatment or contamination", "equation": "Si (adatom) + Ga (top layer) → Si (top layer) + Ga (adatom)", "surface": "GaAs(110): unreconstructed, and the face of cleavage rather than the usual one of growth. It is clean.", "series": [{"series": "incorporation of an adatom, as the dopant changes (its sublattice: cation sites; crystal: GaAs; face: (110); cover: none)", "what_changes": "the dopant", "here": "Si"}, {"series": "incorporation of an adatom, as the crystal changes (dopant: Si; its sublattice: cation sites; face: (110); cover: none)", "what_changes": "the crystal", "here": "GaAs"}], "method": {"slab": "The slab has 5 atomic layers, and was built at the bulk's r²SCAN+rVV10 lattice constants. Its lowest layer is held, as is the underside's ending of H. The top's reconstruction and cover were chosen, and weren't tested against others. For this record DFT relaxed all but the 24 held atoms of the slab's 73 (Ga₃₀SiAs₃₀H₁₂), in a periodic cell of 11.98 by 11.30 Å at 90° (1.35 nm²) that is 25 Å high.", "dft": "Plane-wave PAW DFT in our DFT code, with a cutoff of 510 eV (around which the plane waves fade out), a 2×2 mesh of k-points shifted from Γ by 0.5 and 0.5 of a step, Gaussian smearing of 0.02 eV and a dipole correction. Structures were converged on r²SCAN+rVV10's own forces, to 0.03 eV/Å unless a doubt says otherwise, by our optimiser, in which a learned potential only chooses the next point. Each energy is then a single point with a search for lower electronic states, magnetic ones included. The values in HSE06-D3(BJ), rev-vdW-DF2, RPBE and ωB97M-V are such single points on r²SCAN+rVV10's structures, and not those methods' own minima or saddles. RPBE has no dispersion term, so can put a state that dispersion binds, as it does a large adsorbed molecule, far too high.", "search": "Where a state's sites or forms were searched, that was done with the potential PET-MAD (PET-MAD-S 1.6, learned from r²SCAN without spin), with D3(BJ) added. DFT relaxed the lowest few, and its lowest is given, passing over any that were seen to have split or swapped atoms. A lower form may exist."}, "known_errors": ["This sort of energy hasn't been checked against measurements.", "On our structures, mostly of non-metals, VASP's single points repeated 133 of r²SCAN+rVV10's barriers to 0.008 eV on average (1% of their mean size), and 159 reaction energies to 0.012 eV (1%). A finer k-mesh moved such values by under 0.01 eV on average (under 1%), and by 0.17 eV at most.", "Energies are electronic ones, extrapolated to no smearing, with no zero-point, thermal or entropy terms and no spin–orbit coupling. They hold for this slab and coverage, and the slab's size wasn't varied for this case."], "values": [{"quantity": "incorporation energy", "definition": "The change in energy as an adatom of Si and one Ga atom of the top layer swap roles, which is negative where that is favoured. Each adatom is in the lowest place that was found near the site, other than those in which it enters the lattice, which can be lower. No path between the two was calculated.", "eV": {"r²SCAN+rVV10": -0.8, "HSE06-D3(BJ)": -0.82, "rev-vdW-DF2": -0.93, "RPBE": -0.96}, "agreement": "The slab's 3 methods with dispersion agree on the sign, and span 0.13 eV, or 16% of r²SCAN+rVV10's value. RPBE, without dispersion, has the same sign as r²SCAN+rVV10."}], "states": {"about": "All of these are r²SCAN+rVV10's, unless a key names another method. An atom's number is its place in the cell, and a bonded neighbour is any atom within about 1.3 times the sum of the covalent radii, which at a saddle can be a mere contact. A slab's gap and edges are those of the whole thin slab at its k-points, surface states and underside included, so they aren't the material's own. Those points omit Γ, so they can overstate even the slab's gap, and serve only to compare states. The dipole is the whole cell's, and is positive where its positive end is on top.", "each": [{"state": "Si as an adatom", "formula": "Ga₃₀SiAs₃₀H₁₂", "forms_relaxed_by_dft": 4, "bonded_neighbours_Å": {"Si73": "As3 2.46, Ga5 2.47, Ga6 2.48", "Ga5": "As2 2.43, As17 2.45, As3 2.53, Si73 2.47"}, "bader_charges_e": {"Si73": 0.18, "Ga5": 0.58}, "gap_eV": {"r²SCAN+rVV10": 1.12, "HSE06-D3(BJ)": 1.55}, "band_edges_from_the_vacuum_eV": {"r²SCAN+rVV10": {"highest_filled": -5.3, "lowest_empty": -4.18}, "HSE06-D3(BJ)": {"highest_filled": -5.46, "lowest_empty": -3.91}}, "dipole_e_Å": -0.06, "positions_Å": "As2 4.01 1.19 15.56; As3 7.99 1.07 15.30; Ga5 5.96 2.57 15.10; Ga6 10.02 2.57 15.10; As17 5.99 4.15 13.23; Si73 7.99 3.33 16.29"}, {"state": "Si in the top layer, and the Ga atom that it displaced as an adatom nearby", "formula": "Ga₃₀SiAs₃₀H₁₂", "forms_relaxed_by_dft": 6, "bonded_neighbours_Å": {"Ga73": "Si5 2.58, Ga4 2.66, As8 2.84", "Si5": "As2 2.38, As17 2.39, As3 2.44, Ga73 2.58"}, "bader_charges_e": {"Ga73": 0.34, "Si5": 0.69}, "gap_eV": {"r²SCAN+rVV10": 1.66, "HSE06-D3(BJ)": 2.01}, "band_edges_from_the_vacuum_eV": {"r²SCAN+rVV10": {"highest_filled": -5.24, "lowest_empty": -3.58}, "HSE06-D3(BJ)": {"highest_filled": -5.35, "lowest_empty": -3.35}}, "dipole_e_Å": -0.03, "positions_Å": "As2 4.11 1.14 15.33; As3 7.83 1.35 15.52; Ga4 2.08 2.55 15.15; Si5 5.86 2.73 15.18; As8 4.02 6.77 15.38; As17 5.98 4.10 13.22; Ga73 3.95 4.08 16.27"}]}, "run_times": ["relaxations with the learned potential PET-MAD and D3(BJ), 2 runs (73 atoms): 57 to 68 s each on 8 vCPUs (AMD EPYC, Intel Xeon).", "r²SCAN+rVV10 relaxation in our DFT code, with the learned potential PET-MAD choosing the steps, 10 runs (73 atoms): 86 to 367 s each on 16 vCPUs (AMD EPYC, Intel Xeon).", "r²SCAN+rVV10 single point in our DFT code, with a search for lower electronic states, 10 runs (73 atoms): 109 to 326 s each on 16 vCPUs (AMD EPYC, Intel Xeon).", "rev-vdW-DF2 single point in our DFT code, with a search for lower electronic states, 2 runs (73 atoms): 104 to 155 s each on 16 vCPUs (AMD EPYC, Intel Xeon).", "RPBE single point in our DFT code, with a search for lower electronic states, 2 runs (73 atoms): 187 to 211 s each on 16 vCPUs (Intel Xeon).", "HSE06-D3(BJ) single point in our DFT code, with a search for lower electronic states, 2 runs (73 atoms): 22 to 23 s each on one H100.", "ωB97M-V single point in our DFT code, with a search for lower electronic states (73 atoms): 61 s on one H100."]}